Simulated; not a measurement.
{"material": "I4mm BaSrTi₂O₆(100) [perovskite (110)] on I-42d AgInS₂(110)", "family": "junctions of semiconductors and insulators", "design": {"substrate": "AgInS2", "film": "BaSrTi2O6", "fit": 1}, "method": "One abrupt interface between two stoichiometric slabs in vacuum, at 0 K, with the film strained to the substrate. Indices are on the axes of each space group's standard setting. Each crystal was relaxed beforehand in r²SCAN+rVV10 in VASP. The learned potential PET-MAD ranked its faces and endings, and with D3 chose the arrangement, and but for magnetic metals and some other magnets set the film's thinning and inner displacements and each slab's far face, which DFT holds as they are. r²SCAN+rVV10 in our DFT code (PAW, 480 eV, dipole correction) relaxed up to 6 Å on each side of the interface, and the same atoms of each slab alone, for up to three pairs of endings. The values are those of the pair with the highest work of separation less the cost of its two cuts, which is the potential's less what the bare slabs gain in DFT. Band edges are those of the unstrained bulk crystals in HSE06, plus any spin–orbit shift from r²SCAN in VASP, lined up by the atoms' potentials in each slab's middle, and followed to the interface along any field there.", "check_against_measurements": {"summary": "The valence offsets were compared with published measurements on 103 pairs, whatever face was measured, and the conduction offsets on 40, many of them derived from measured gaps. They were 0.91 and 0.93 eV off (root mean square). Half of the valence offsets were within 0.38 eV, but 19 missed by over 1 eV, and the worst by 3.9 eV. Sorted afterwards, those with a face that is said to be made neutral by a partly filled plane, or with a warning of a field, did no better than predicting no change, and those with a gap of over 6 eV were about 1.2 eV off. The work and the dipole are unchecked. About a fifth of the library was added after this comparison: most of its magnets, ordered alloys and semimetals, every crystal of over 24 atoms, and those with Pr, Nd or a noble gas.", "properties": {"valence offset": {"bar": "missed, with a mean error in a change of 0.92 eV, against a bar of 0.35 and 1.76 for predicting no change", "least_change_taken_as_resolved": "0.95 eV"}, "conduction offset": {"bar": "missed, with a mean error in a change of 0.70 eV, against a bar of 0.35 and 1.42 for predicting no change", "least_change_taken_as_resolved": "0.95 eV"}}}, "known_limit": "Our DFT code often warns that a k-mesh, which is shifted off Γ, lacks the crystal's symmetry. For 107 bulk crystals with that warning, the HSE06 gaps were within 0.1 eV of VASP's. Its effect on the slabs is untested.", "warnings": ["BaSrTi₂O₆ is a small ordered cell, which stands for a crystal whose mixed atoms are usually disordered. Its gap and band edges may differ from a random one's by a few tenths of an eV.", "Nothing tests how far the two crystals would react in time, or whether this interface could be grown. Other faces, endings or oxygen contents can give very different values."], "caution": "Some of these results are doubtful; see the notes after them.", "substrate": {"formula": "AgInS2", "space_group": "I-42d", "lattice_lengths_A": [5.877, 5.877, 11.228], "face": "(110)", "cells_in_the_ending": 1, "outer_planes_before_relaxing": "AgInS₂, AgInS₂ at 2.1 Å", "on_the_relaxed_bare_face": "each element's outermost atom lies at a depth of 0.0 Å for S, 1.0 Å for In and 1.0 Å for Ag", "hse06_gap_eV": 1.45, "r2scan_rvv10_gap_without_spin_orbit_coupling_eV": 0.78, "spin_orbit_coupling_included": true, "bare_ionisation_energy_eV": 6.35, "bare_electron_affinity_eV": 4.9}, "film": {"formula": "BaSrTi2O6", "space_group": "I4mm", "lattice_lengths_A": [5.577, 5.577, 7.928], "face": "(100)", "cells_in_the_ending": 1, "outer_planes_before_relaxing": "O₂, BaSrTi₂O₂ at 1.4 Å, O₄ at 2.8 Å (the cut goes through a plane of O₄, and leaves it partly filled, with O₂)", "on_the_relaxed_bare_face": "each element's outermost atom lies at a depth of 0.0 Å for O, 0.9 Å for Ba, 1.1 Å for Sr and 1.2 Å for Ti", "note": "The lattice lengths are the unstrained crystal's, and the bare levels the strained film's.", "hse06_gap_eV": 3.31, "r2scan_rvv10_gap_without_spin_orbit_coupling_eV": 2.23, "spin_orbit_coupling_included": true, "bare_ionisation_energy_eV": 6.98, "bare_electron_affinity_eV": 3.67}, "fit": "2 cells of BaSrTi₂O₆(100) on 2 of AgInS₂(110), with [001] along [1-10], in 93.3 Å² and 228 atoms; the film is strained by +4.8% and +0.7% in the plane and −1.1% along its normal", "values": {"valence_offset_eV": -2.25, "conduction_offset_eV": -0.4, "work_of_separation_J_per_m2": 0.86, "shortest_distance_across_A": 2.09, "interface_dipole_eV": -1.63, "alignment": "staggered (type II), with the lower conduction edge in BaSrTi₂O₆ and the higher valence edge in AgInS₂"}, "standard_errors": {}, "definitions": {"valence_offset_eV": "The film's valence edge less the substrate's.", "conduction_offset_eV": "The film's conduction edge less the substrate's.", "work_of_separation_J_per_m2": "The energy to part the interface into two relaxed slabs, with the film still strained.", "shortest_distance_across_A": "The shortest distance between an atom of the substrate and one of the film.", "interface_dipole_eV": "How far joining raises the film's levels against the substrate's, from where a common vacuum level puts them."}, "search": ["the learned potential PET-MAD, with D3's dispersion, relaxed 32 placings, and has a work of separation of 0.87 J/m² for this one", "AgInS₂ ends, before relaxing and in one cell of its face, in AgInS₂, AgInS₂ at 2.1 Å", "BaSrTi₂O₆ ends, before relaxing and in one cell of its face, in O₂, BaSrTi₂O₂ at 1.4 Å, O₄ at 2.8 Å (the cut goes through a plane of O₄, and leaves it partly filled, with O₂)", "BaSrTi₂O₆'s indices are on its ordered cell's axes, and its (100) is the (110) face of its parent perovskite"], "other_endings": [], "bonding": "shortest distance across 2.09 Å (O–In, the film's atom first); contacts within 1.17 times their covalent radii and 0.7 Å of both atoms' shortest: O–In 2.1 per nm² at 2.09–2.13 Å, O–Ag 1.1 per nm² at 2.44 Å, Sr–S 2.1 per nm² at 3.01–3.05 Å, Ba–S 2.1 per nm² at 3.06–3.22 Å", "structure": {"cell_A": [[4.945, 6.68, 0.0], [-9.025, 6.68, 0.0], [0.0, 0.0, 56.0]], "symbols": "S Ag In S S Ag In S S Ag In S S Ag In S S Ag In S S Ag In S S Ag In S S Ag In S S Ag In S S Ag In S S Ag In S S Ag In S S Ag In S S Ag In S S Ag In S S Ag In S S Ag In S S Ag In S S Ag In S S Ag In S S Ag In S S Ag In S O O Ba Sr Ti Ti O O O O O O Ba Sr Ti Ti O O O O O O Ba Sr Ti Ti O O O O O O Ba Sr Ti Ti O O O O O O Ba Sr Ti Ti O O O O O O Ba Sr Ti Ti O O O O O O Ba Sr Ti Ti O O O O O O Ba Sr Ti Ti O O O O O O Ba Sr Ti Ti O O O O O O Ba Sr Ti Ti O O O O O O Ba Sr Ti Ti O O O O O O Ba Sr Ti Ti O O O O O O Ba Sr Ti Ti O O O O O O Ba Sr Ti Ti O O O O", "substrate_atoms": 88, "positions_from_the_learned_potential_A": [[-6.69, 7.44, 7.07], [-6.33, 9.62, 8.12], [-1.61, 6.46, 8.08], [-4.12, 10.8, 7.58], [-3.26, 7.44, 9.59], [-5.82, 6.83, 9.34], [-3.05, 9.9, 9.6], [1.25, 4.23, 9.71], [-4.2, 10.78, 11.63], [-2.02, 6.64, 11.7], [2.47, 3.36, 11.68], [-6.62, 7.55, 11.69], [1.37, 4.21, 13.71], [-3.06, 10.02, 13.75], [-5.53, 6.68, 13.75], [-3.19, 7.48, 13.8], [-6.69, 7.48, 15.79], [2.47, 3.34, 15.83], [-2.04, 6.68, 15.83], [-4.16, 10.89, 15.87], [-3.14, 7.55, 17.87], [-5.53, 6.68, 17.91], [-3.06, 10.02, 17.91], [1.32, 4.14, 17.95], [-4.21, 10.82, 19.94], [-2.04, 6.68, 19.99], [2.47, 3.34, 19.99], [-6.64, 7.55, 20.03], [1.37, 4.21, 22.02], [-3.06, 10.02, 22.07], [-5.53, 6.68, 22.07], [-3.19, 7.48, 22.11], [-6.7, 7.52, 24.07], [2.42, 3.39, 24.19], [-2.07, 6.68, 24.16], [-4.2, 10.9, 24.15], [-3.11, 7.6, 26.22], [-5.63, 7.06, 26.31], [-3.06, 10.07, 26.17], [1.25, 4.14, 26.29], [-4.18, 10.83, 28.23], [-8.77, 6.71, 28.28], [-6.49, 9.87, 28.15], [-6.39, 7.49, 28.65], [0.29, 7.44, 7.07], [0.65, 9.62, 8.12], [-8.59, 6.46, 8.08], [-2.08, 4.12, 7.58], [3.72, 7.44, 9.59], [1.16, 6.83, 9.34], [-1.01, 3.22, 9.6], [-0.79, 10.91, 9.71], [-2.16, 4.1, 11.63], [-4.05, 13.32, 11.7], [-4.51, 3.36, 11.68], [0.36, 7.55, 11.69], [-5.62, 4.21, 13.71], [-1.02, 3.34, 13.75], [1.45, 6.68, 13.75], [3.79, 7.48, 13.8], [0.3, 7.48, 15.79], [-4.51, 3.34, 15.83], [4.94, 6.68, 15.83], [-2.12, 4.21, 15.87], [-1.1, 0.87, 17.87], [1.45, 6.68, 17.91], [-1.02, 3.34, 17.91], [-0.72, 10.82, 17.95], [-2.17, 4.14, 19.94], [-0.0, 0.0, 19.99], [0.43, 10.02, 19.99], [0.35, 7.55, 20.03], [-5.62, 4.21, 22.02], [-1.02, 3.34, 22.07], [1.45, 6.68, 22.07], [3.79, 7.48, 22.11], [0.28, 7.48, 24.09], [0.38, 9.99, 24.21], [-0.01, 0.01, 24.15], [-2.16, 4.2, 24.16], [-1.08, 0.81, 26.22], [1.36, 6.68, 26.26], [-1.09, 3.28, 26.2], [-5.78, 4.44, 26.14], [-2.21, 4.3, 28.12], [-1.32, 6.65, 27.84], [-4.6, 3.63, 28.11], [0.69, 7.95, 28.3], [1.1, 4.28, 48.93], [-7.83, 5.96, 48.92], [1.4, 6.74, 48.03], [-1.17, 3.44, 47.83], [-4.03, 13.23, 47.74], [2.12, 3.47, 47.77], [3.68, 5.19, 47.8], [1.28, 1.8, 47.77], [-3.14, 12.66, 46.27], [-1.29, 1.16, 46.67], [1.43, 4.22, 46.29], [-5.28, 9.21, 46.62], [1.13, 1.72, 45.05], [3.59, 4.96, 45.09], [0.04, 5.03, 45.11], [2.58, 8.29, 45.1], [-1.01, 3.53, 45.09], [1.53, 6.82, 45.12], [1.37, 4.29, 43.72], [-5.42, 9.31, 43.73], [-7.87, 5.96, 43.71], [-1.12, 0.96, 43.7], [1.37, 6.72, 42.33], [-1.16, 3.32, 42.34], [4.79, 6.68, 42.33], [2.32, 3.34, 42.33], [3.75, 5.17, 42.33], [1.28, 1.83, 42.33], [-7.87, 5.96, 40.96], [-1.12, 0.96, 40.97], [1.37, 4.29, 40.95], [-5.42, 9.31, 40.94], [1.15, 1.71, 39.58], [3.56, 4.99, 39.58], [0.06, 5.01, 39.58], [2.53, 8.35, 39.58], [-0.98, 3.5, 39.58], [1.5, 6.84, 39.58], [1.37, 4.29, 38.21], [-5.42, 9.31, 38.21], [-7.87, 5.96, 38.19], [-1.12, 0.96, 38.19], [1.37, 6.72, 36.82], [-1.16, 3.32, 36.82], [4.79, 6.68, 36.82], [2.32, 3.34, 36.82], [3.75, 5.17, 36.82], [1.28, 1.83, 36.82], [-7.91, 5.97, 35.37], [-1.17, 0.98, 35.51], [1.41, 4.3, 35.43], [-5.42, 9.31, 35.37], [1.18, 1.68, 34.14], [3.57, 5.0, 34.06], [0.07, 4.96, 34.17], [2.53, 8.32, 34.02], [-0.96, 3.49, 34.19], [1.46, 6.89, 34.04], [1.3, 4.33, 32.7], [-5.39, 9.23, 32.52], [-7.59, 5.89, 32.47], [-1.05, 0.8, 32.91], [1.52, 6.6, 30.91], [-1.06, 3.37, 30.78], [4.77, 6.8, 31.47], [2.2, 3.28, 31.51], [-5.1, 11.84, 31.5], [1.17, 1.8, 31.5], [-1.01, 0.94, 30.13], [1.74, 4.0, 29.91], [-3.42, 7.62, 48.93], [-3.32, 2.62, 48.92], [-3.11, 10.08, 48.03], [-5.68, 6.78, 47.83], [0.49, 9.89, 47.74], [-2.4, 6.81, 47.77], [-0.83, 8.53, 47.8], [-3.24, 5.14, 47.77], [1.37, 9.32, 46.27], [-5.8, 4.5, 46.67], [-3.08, 7.56, 46.29], [-0.77, 5.87, 46.62], [-3.38, 5.06, 45.05], [-0.92, 8.3, 45.09], [-4.47, 8.37, 45.11], [-1.94, 11.63, 45.1], [-5.52, 6.87, 45.09], [-2.99, 10.16, 45.12], [-3.14, 7.63, 43.72], [-0.9, 5.97, 43.73], [-3.36, 2.62, 43.71], [-5.63, 4.3, 43.7], [-3.15, 10.06, 42.33], [-5.68, 6.66, 42.34], [0.28, 10.02, 42.33], [-2.19, 6.68, 42.33], [-0.77, 8.52, 42.33], [-3.23, 5.17, 42.33], [-3.36, 2.62, 40.96], [-5.63, 4.3, 40.97], [-3.14, 7.63, 40.95], [-0.91, 5.97, 40.94], [-3.36, 5.05, 39.58], [-0.95, 8.33, 39.58], [-4.45, 8.35, 39.58], [-1.98, 11.69, 39.58], [-5.49, 6.84, 39.58], [-3.02, 10.18, 39.58], [-3.14, 7.63, 38.21], [-0.9, 5.97, 38.21], [-3.36, 2.62, 38.19], [-5.63, 4.3, 38.19], [-3.15, 10.06, 36.82], [-5.68, 6.66, 36.82], [0.28, 10.02, 36.82], [-2.19, 6.68, 36.82], [-0.77, 8.52, 36.82], [-3.23, 5.17, 36.82], [-3.43, 2.63, 35.36], [-5.67, 4.32, 35.48], [-3.09, 7.63, 35.37], [-0.88, 5.92, 35.53], [-3.32, 5.01, 34.09], [-0.94, 8.31, 34.13], [-4.39, 8.32, 33.98], [-1.99, 11.69, 34.05], [-5.44, 6.84, 34.06], [-3.06, 10.23, 34.0], [-3.24, 7.73, 32.53], [-0.98, 6.0, 32.95], [-3.12, 2.55, 32.39], [-5.56, 4.16, 32.79], [-3.09, 10.12, 31.18], [-5.43, 6.51, 31.34], [0.25, 9.93, 31.5], [-1.91, 6.51, 31.48], [-0.75, 8.42, 31.51], [-3.23, 5.22, 31.41], [-5.37, 4.14, 30.01], [-0.85, 5.85, 30.27]], "relaxed_positions_A": [[-6.69, 7.44, 7.07], [-6.33, 9.62, 8.12], [-1.61, 6.46, 8.08], [-4.12, 10.8, 7.58], [-3.26, 7.44, 9.59], [-5.82, 6.83, 9.34], [-3.05, 9.9, 9.6], [1.25, 4.23, 9.71], [-4.2, 10.78, 11.63], [-2.02, 6.64, 11.7], [2.47, 3.36, 11.68], [-6.62, 7.55, 11.69], [1.37, 4.21, 13.71], [-3.06, 10.02, 13.75], [-5.53, 6.68, 13.75], [-3.19, 7.48, 13.8], [-6.69, 7.48, 15.79], [2.47, 3.34, 15.83], [-2.04, 6.68, 15.83], [-4.16, 10.89, 15.87], [-3.14, 7.55, 17.87], [-5.53, 6.68, 17.91], [-3.06, 10.02, 17.91], [1.32, 4.14, 17.95], [-4.21, 10.82, 19.94], [-2.04, 6.68, 19.99], [2.47, 3.34, 19.99], [-6.64, 7.55, 20.03], [1.37, 4.21, 22.02], [-3.06, 10.02, 22.07], [-5.53, 6.68, 22.07], [-3.19, 7.48, 22.11], [-6.7, 7.52, 24.08], [2.42, 3.37, 24.19], [-2.05, 6.69, 24.16], [-4.21, 10.91, 24.15], [-3.13, 7.62, 26.19], [-5.65, 7.02, 26.33], [-3.06, 10.09, 26.16], [1.27, 4.22, 26.28], [-4.15, 10.9, 28.23], [-8.62, 6.78, 28.29], [-6.47, 9.96, 28.13], [-6.28, 7.58, 28.69], [0.29, 7.44, 7.07], [0.65, 9.62, 8.12], [-8.59, 6.46, 8.08], [-2.08, 4.12, 7.58], [3.72, 7.44, 9.59], [1.16, 6.83, 9.34], [-1.01, 3.22, 9.6], [-0.79, 10.91, 9.71], [-2.16, 4.1, 11.63], [-4.05, 13.32, 11.7], [-4.51, 3.36, 11.68], [0.36, 7.55, 11.69], [-5.62, 4.21, 13.71], [-1.02, 3.34, 13.75], [1.45, 6.68, 13.75], [3.79, 7.48, 13.8], [0.3, 7.48, 15.79], [-4.51, 3.34, 15.83], [4.94, 6.68, 15.83], [-2.12, 4.21, 15.87], [-1.1, 0.87, 17.87], [1.45, 6.68, 17.91], [-1.02, 3.34, 17.91], [-0.72, 10.82, 17.95], [-2.17, 4.14, 19.94], [0.0, 0.0, 19.99], [0.43, 10.02, 19.99], [0.35, 7.55, 20.03], [-5.62, 4.21, 22.02], [-1.02, 3.34, 22.07], [1.45, 6.68, 22.07], [3.79, 7.48, 22.11], [0.31, 7.46, 24.12], [0.41, 9.98, 24.17], [-0.01, 0.02, 24.15], [-2.15, 4.21, 24.16], [-1.02, 0.84, 26.26], [1.43, 6.79, 26.34], [-1.07, 3.31, 26.19], [-5.76, 4.42, 26.11], [-2.21, 4.31, 28.12], [-1.39, 6.69, 27.81], [-4.6, 3.65, 28.1], [0.6, 7.96, 28.38], [1.11, 4.24, 48.91], [-7.82, 5.91, 48.9], [1.41, 6.69, 48.01], [-1.16, 3.39, 47.81], [-4.01, 13.18, 47.72], [2.13, 3.42, 47.75], [3.69, 5.14, 47.78], [1.29, 1.76, 47.75], [-3.13, 12.62, 46.25], [-1.27, 1.11, 46.65], [1.44, 4.17, 46.27], [-5.27, 9.16, 46.6], [1.14, 1.68, 45.03], [3.61, 4.91, 45.07], [0.05, 4.98, 45.09], [2.59, 8.24, 45.08], [-1.0, 3.49, 45.07], [1.54, 6.77, 45.1], [1.38, 4.24, 43.7], [-5.4, 9.26, 43.71], [-7.86, 5.91, 43.69], [-1.11, 0.91, 43.68], [1.38, 6.67, 42.31], [-1.15, 3.27, 42.31], [4.8, 6.63, 42.31], [2.33, 3.29, 42.31], [3.76, 5.13, 42.31], [1.29, 1.79, 42.31], [-7.86, 5.91, 40.94], [-1.11, 0.91, 40.95], [1.38, 4.24, 40.93], [-5.41, 9.26, 40.92], [1.16, 1.66, 39.56], [3.58, 4.94, 39.56], [0.07, 4.96, 39.56], [2.55, 8.3, 39.56], [-0.97, 3.46, 39.56], [1.51, 6.8, 39.56], [1.38, 4.24, 38.18], [-5.4, 9.26, 38.19], [-7.86, 5.91, 38.17], [-1.11, 0.91, 38.16], [1.38, 6.67, 36.8], [-1.15, 3.27, 36.8], [4.8, 6.63, 36.8], [2.33, 3.29, 36.8], [3.76, 5.13, 36.8], [1.29, 1.79, 36.8], [-7.9, 5.92, 35.36], [-1.15, 0.93, 35.49], [1.41, 4.26, 35.42], [-5.42, 9.28, 35.36], [1.19, 1.64, 34.12], [3.58, 4.96, 34.05], [0.07, 4.92, 34.15], [2.54, 8.27, 34.0], [-0.95, 3.44, 34.16], [1.47, 6.84, 34.03], [1.32, 4.3, 32.7], [-5.4, 9.19, 32.53], [-7.57, 5.84, 32.46], [-1.04, 0.74, 32.9], [1.55, 6.56, 30.93], [-1.02, 3.31, 30.75], [4.79, 6.74, 31.45], [2.2, 3.24, 31.5], [-5.1, 11.79, 31.5], [1.16, 1.78, 31.5], [-1.0, 0.88, 30.12], [1.72, 4.0, 29.91], [-3.4, 7.58, 48.91], [-3.3, 2.57, 48.9], [-3.1, 10.03, 48.01], [-5.67, 6.73, 47.81], [0.5, 9.84, 47.72], [-2.38, 6.76, 47.75], [-0.82, 8.48, 47.78], [-3.22, 5.1, 47.75], [1.38, 9.28, 46.25], [-5.79, 4.45, 46.65], [-3.07, 7.51, 46.27], [-0.76, 5.82, 46.6], [-3.37, 5.02, 45.03], [-0.91, 8.25, 45.07], [-4.46, 8.32, 45.09], [-1.92, 11.58, 45.08], [-5.51, 6.83, 45.07], [-2.97, 10.11, 45.1], [-3.13, 7.58, 43.7], [-0.89, 5.92, 43.71], [-3.35, 2.57, 43.69], [-5.62, 4.25, 43.68], [-3.13, 10.01, 42.31], [-5.66, 6.61, 42.31], [0.29, 9.97, 42.31], [-2.18, 6.63, 42.31], [-0.75, 8.47, 42.31], [-3.22, 5.13, 42.31], [-3.35, 2.57, 40.94], [-5.62, 4.25, 40.95], [-3.13, 7.58, 40.93], [-0.89, 5.92, 40.92], [-3.35, 5.0, 39.56], [-0.94, 8.28, 39.56], [-4.44, 8.3, 39.56], [-1.97, 11.64, 39.56], [-5.48, 6.8, 39.56], [-3.01, 10.14, 39.56], [-3.13, 7.58, 38.18], [-0.89, 5.92, 38.19], [-3.35, 2.57, 38.17], [-5.62, 4.25, 38.16], [-3.13, 10.01, 36.8], [-5.66, 6.61, 36.8], [0.29, 9.97, 36.8], [-2.18, 6.63, 36.8], [-0.75, 8.47, 36.8], [-3.22, 5.13, 36.8], [-3.42, 2.59, 35.34], [-5.66, 4.27, 35.47], [-3.09, 7.58, 35.36], [-0.87, 5.88, 35.52], [-3.31, 4.98, 34.07], [-0.93, 8.28, 34.11], [-4.38, 8.27, 33.97], [-1.97, 11.64, 34.03], [-5.44, 6.78, 34.06], [-3.05, 10.18, 33.98], [-3.25, 7.68, 32.53], [-0.97, 5.97, 32.95], [-3.12, 2.5, 32.38], [-5.54, 4.11, 32.79], [-3.09, 10.05, 31.15], [-5.41, 6.46, 31.35], [0.26, 9.89, 31.47], [-1.89, 6.46, 31.45], [-0.77, 8.39, 31.5], [-3.2, 5.17, 31.39], [-5.39, 4.13, 30.02], [-0.8, 5.77, 30.29]], "largest_force_eV_per_A": 0.043}, "notes_on_the_results": {"warnings": ["In the slab of BaSrTi₂O₆, the elements' potentials have shifted from the bulk's by amounts that differ by 0.44 eV, and their mean places its edges.", "BaSrTi₂O₆'s bare levels, and so the dipole, are those of its partly filled plane, and may be far from a real surface's. So may the line-up, where the crystals hardly bond.", "The joined cell has rearranged, moving an atom of O in BaSrTi₂O₆ by 2.4 Å, and another search could end elsewhere."]}, "run_times": ["structure search with the learned potential PET-MAD and D3 (228 atoms): 643 s on 16 vCPUs (AMD EPYC).", "r²SCAN+rVV10 potentials and edges of a bulk crystal in our DFT code, 2 runs (8 to 10 atoms): 7 to 10 s each on 16 vCPUs (AMD EPYC).", "HSE06 band edges of a bulk crystal in our DFT code, 2 runs (8 to 10 atoms): 11 to 20 s each on 16 vCPUs (AMD EPYC).", "r²SCAN+rVV10 relaxation of a slab in our DFT code, 3 runs (88 to 228 atoms): 117 to 1,604 s each on 16 vCPUs (Intel Xeon).", "r²SCAN+rVV10 single point of a slab in our DFT code, 3 runs (88 to 228 atoms): 133 to 721 s each on 16 vCPUs (Intel Xeon)."]}